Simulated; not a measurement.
{"reaction": "MoCl4 + (CH3)2NNH2 → Mo(CH3N(CH3)NH)Cl3 + HCl", "what": "Protolysis in the gas: the CH3N(CH3)NH of (CH3)2NNH2 takes the place of Cl on Mo, and that leaves with its H.", "about": "One reaction of two uncharged molecules in the gas. The first is a precursor for atomic layer or chemical vapour deposition, a fragment of one or the product of its earlier exchanges, and the other a co-reactant, etchant, by-product or radical that it may meet. Such reactions run where doses overlap, and are only analogues of those on a surface. The reaction was listed by rule, so the same pair may react faster in another way, and its molecules may never have been made. Each is taken as a monomer, though some, such as BH3 and many of Al's, dimerise. Formulas show which atoms are joined, and no multiple bonds.", "method": {"program": "PySCF 2.15.1, in Gaussian basis sets with density fitting. Elements beyond Kr have scalar-relativistic core potentials, and lighter ones no relativity.", "search": "The learned potential OrbMol-v2 searched each molecule's shapes, conformers and spins. It sought the path from random guesses with the bonds half made, and by drawing the free molecules together, and followed each saddle down on both sides. Isomers of one complex are taken to interconvert freely.", "structures": "The lowest few forms of each molecule and the lowest path's saddles were relaxed in ωB97X-D3(BJ), in def2-TZVP with def2-SVP on C and H. So were that path's intermediates, and the reactants' complex and the deepest one where the potential binds them by over 34 kJ/mol, in one whole spin. That functional also gave the harmonic vibrations (by finite differences), the dipoles, the Mayer bond orders and the Hirshfeld charges, whose free atoms are spherical, spin-restricted Hartree–Fock ones.", "energies": "Single points on those structures in def2-TZVPD, with no counterpoise correction. ωB97M-V is the main method, and each molecule has the spin that is lowest in it. Open shells are unrestricted, and so is a singlet saddle, pair's complex or molecule with a partly filled d shell, where ωB97X-D3(BJ) finds that lower. Those states were tested for stability only in that functional, from which the others start. The d⁰ molecules of Cr, Ru and Os were tested too, unless a doubt says otherwise, but are taken as open shells only where all four functionals prefer that by 8 kJ/mol or more, since exact exchange favours it. Other singlet molecules are restricted and untested. r²SCAN has no exact exchange, and usually puts barriers too low. Spin–orbit coupling is left out, but for the levels of free O, OH and halogen atoms, which are from separate first-order PBE0 runs in our DFT code.", "thermal_terms": "Ideal gases at 1 bar, of rigid rotors with unscaled harmonic vibrations, each in one conformer. The entropy of modes under about 100 cm⁻¹ is damped by Grimme's formula. All the methods share these terms.", "rates": "Transition-state theory from the free reactants over each saddle, with Eckart's tunnelling. That is in series with their meeting, as hard spheres 5 Å across, and with the products' parting, by detailed balance with such a meeting (or for a single product, with its falling apart at kT/h). They're forward rates, in the limit of high pressure, with any complex in a steady state. An error of 10 kJ/mol changes one eightfold at 300 °C. The shared entropies' error can be tenfold too, and isn't in the spread."}, "known_errors": ["Against measurements on small molecules, ωB97M-V missed three of our five marks. Its reaction enthalpies are off by 7 kJ/mol on average (8%) in 27 cases with no transition metal, which passed, and by 20 (24%) in 14 with one, which missed. Its 16 rates of abstraction are off threefold on average, which passed. Its 12 other rates are off twentyfold, and their changes between like cases by 106%, which missed. The worst are its only two of transition metals: Ti(NMe2)4 with NH3 is ten million times too slow, for no known reason, and Fe(CO)4 with H2, which changes spin, 20,000 times too fast. Its 20 activation energies are off by 7 kJ/mol (42%), which missed. In that order CCSD(T), which lacks that Ti case, is off by 6%, 16%, elevenfold, eightfold and 21%. Four more cases have no calculated rate. Nearly all the rates are of silanes and germanes, and none is of Mo, W, Ru, Rh or Ir, nor of an exchange between centres, a silylation, an addition to an oxo or a transfer of O.", "In 47 random cases with a rate, most of them small, a separate search from other random starts gave one over ten times higher in 1 (2%), by 300,000 times, and over ten times lower in 2.", "DFT refines only the potential's lowest saddle for a stage, unless that fails. "], "molecules": {"MoCl4": {"spin": "triplet", "other_spins_over_it_kJ_mol": {"singlet, as one determinant that mixes spins (⟨S²⟩ is 1.00 in ωB97M-V), so the pure spin's gap can be twice this": {"ωB97M-V": 33.9, "PW6B95-D3(BJ)": 32.3, "PBE0-D3(BJ)": 35.2, "r²SCAN-D4": 42.2}}, "reacting_bonds": ["Mo–Cl 2.22 Å, order 1.12"], "charges_e": ["Mo +0.61"], "dipole_D": 0.01, "symmetry_number": 12}, "(CH3)2NNH2": {"spin": "singlet", "reacting_bonds": ["H–N 1.01 Å, order 0.99"], "dipole_D": 1.7, "symmetry_number": 1}, "Mo(CH3N(CH3)NH)Cl3": {"spin": "triplet", "other_spins_over_it_kJ_mol": {"singlet, as one determinant that mixes spins (⟨S²⟩ is 0.95 in ωB97M-V), so the pure spin's gap can be twice this": {"ωB97M-V": 34.1, "PW6B95-D3(BJ)": 32.4, "PBE0-D3(BJ)": 35.4, "r²SCAN-D4": 41.0}}, "reacting_bonds": ["Mo–N 1.91 Å, order 1.02; summed over that group's 2 donor atoms, 1.40"], "charges_e": ["Mo +0.59"], "dipole_D": 7.32, "symmetry_number": 1}, "HCl": {"spin": "singlet", "reacting_bonds": ["H–Cl 1.28 Å, order 0.99"], "dipole_D": 1.26, "symmetry_number": 1}}, "reaction_enthalpy_at_298_K_kJ_mol": {"ωB97M-V": -28.9, "PW6B95-D3(BJ)": -21.3, "PBE0-D3(BJ)": -22.2, "r²SCAN-D4": -17.2, "range": "11.7 kJ/mol, 52% of their mean size", "signs": "agree"}, "of_which_zero_point_kJ_mol": -11.4, "reaction_entropy_at_298_K_J_mol_K": -21.8, "ωB97M-V_reaction_free_energy_at_1_bar_kJ_mol": {"100 °C": -20.7, "200 °C": -18.7, "300 °C": -16.9, "400 °C": -15.3}, "paths": [{"whole_spin": "triplet", "tries": 152, "path": "The lowest found. A lower one may exist.", "stages": [{"imaginary_mode_cm-1": "205i", "enthalpy_over_the_free_reactants_at_298_K_kJ_mol": {"ωB97M-V": -34.0, "PW6B95-D3(BJ)": -27.4, "PBE0-D3(BJ)": -33.3, "r²SCAN-D4": -29.6, "range": "6.6 kJ/mol, 21% of their mean size", "signs": "agree"}, "of_which_zero_point_kJ_mol": -4.9, "entropy_at_298_K_J_mol_K": -183.1, "parting": ["Mo–Cl 2.72 Å, order 0.41", "H–N 1.63 Å, order 0.11"], "forming": ["Mo–N 2.04 Å, order 0.80; summed over that group's 2 donor atoms, 1.24", "H–Cl 1.36 Å, order 0.79"], "charge_on_the_first_reactants_atoms_e": -0.24, "spin_on_them": 1.95, "structure_Å": "Mo 0.00 0.00 0.00; Cl 1.98 0.84 -1.67; Cl -1.51 -0.87 1.48; Cl 0.29 -2.01 -1.03; Cl -1.31 1.66 -0.86; C 0.37 1.27 2.90; H 0.14 0.23 3.17; H -0.54 1.86 3.03; H 1.17 1.67 3.54; N 0.78 1.34 1.49; C 1.20 2.70 1.13; H 2.06 3.01 1.74; H 1.45 2.75 0.07; H 0.35 3.38 1.32; N 1.69 0.33 1.08; H 2.36 0.65 -0.37; H 1.92 -0.29 1.85"}], "lowest_complexes_found": [{"what": "the reactants' complex", "enthalpy_over_the_free_reactants_at_298_K_kJ_mol": {"ωB97M-V": -117.6, "PW6B95-D3(BJ)": -110.2, "PBE0-D3(BJ)": -111.3, "r²SCAN-D4": -108.3, "range": "9.3 kJ/mol, 8% of their mean size", "signs": "agree"}, "entropy_at_298_K_J_mol_K": -185.3, "parting": ["Mo–Cl 2.26 Å, order 1.03", "H–N 1.02 Å, order 0.97"], "forming": ["Mo–N 2.31 Å, order 0.39; summed over that group's 2 donor atoms, 0.43", "H–Cl 2.59 Å, order 0.03"], "charge_on_the_first_reactants_atoms_e": -0.18, "spin_on_them": 1.96}]}], "rates": {"°C": [100, 200, 300, 400], "log10_rate_constant_cm3_per_molecule_and_s": {"ωB97M-V": [-11.2, -12.0, -12.5, -12.8], "PW6B95-D3(BJ)": [-12.1, -12.7, -13.1, -13.3], "PBE0-D3(BJ)": [-11.3, -12.1, -12.5, -12.8], "r²SCAN-D4": [-11.8, -12.5, -12.9, -13.1], "range": [0.9, 0.7, 0.6, 0.5]}, "ωB97M-V_log10_chance_per_collision": [-1.7, -2.6, -3.1, -3.4], "ωB97M-V_limited_at_300_°C_by": "a saddle", "ωB97M-V_tunnelling_factor_at_the_highest_saddle": [1.0, 1.0, 1.0, 1.0]}, "doubts": ["Some of these results are doubtful; see the notes after them."], "notes_on_the_results": {"doubts": ["Its highest saddle lies below the free reactants in electronic energy, where transition-state theory overstates the rate. No barrier was sought on the way into the complex before it."]}, "run_times": ["search over shapes, conformers and spins, with the learned potential OrbMol-v2, 4 runs (2 to 15 atoms): 10 to 77 s each on 4 vCPUs (AMD EPYC, Intel Xeon).", "ωB97X-D3(BJ) relaxations and vibrations, and single points in four functionals, in PySCF (5 atoms): 1,090 s on 16 vCPUs (AMD EPYC).", "ωB97X-D3(BJ) relaxations and vibrations, and single points in four functionals, in PySCF, 2 runs (2 to 12 atoms): 8 to 291 s each on 4 vCPUs (AMD EPYC).", "ωB97X-D3(BJ) relaxations and vibrations, and single points in four functionals, in PySCF (15 atoms): 5,702 s on 8 vCPUs (AMD EPYC).", "search for a reaction's path, with the learned potential OrbMol-v2, 2 runs (17 atoms): 246 to 699 s each on 16 vCPUs (AMD EPYC, Intel Xeon).", "ωB97X-D3(BJ) saddle search and vibrations, and single points in four functionals, in PySCF (17 atoms): 2,215 s on 16 vCPUs (AMD EPYC).", "ωB97X-D3(BJ) relaxation of a complex, its vibrations, and single points in four functionals, in PySCF (17 atoms): 2,128 s on 16 vCPUs (AMD EPYC)."]}